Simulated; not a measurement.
{"formula": "NaMnS2", "space_group": "Pmn2_1", "property": "altermagnetism and spin splitting", "method": {"name": "r²SCAN", "program": "dft", "known_error": "Its classing of a given order agreed with a second analysis for all 137 antiferromagnets in our tests, so it is as sure as the calculated order and structure."}, "notes": ["The remaining notes are on the crystal's structure and ground state.", "r²SCAN can choose the wrong magnetic order, or give one to a crystal that really has none."], "caution": "The crystal's structure or ground state is in some doubt; see the notes after the results.", "values": {"is_altermagnet": false, "largest_spin_moment_within_a_sphere_μB": 3.58, "best_other_order_less_best_altermagnet_meV_per_magnetic_atom": -37}, "structure": {"cell": {"a": 3.44, "b": 7.659, "c": 5.774}, "sites": [["Na", "2a", 0, 0.1265, 0], ["Mn", "2a", 0, 0.6213, 0.0092], ["S", "2a", 0, 0.1698, 0.4937], ["S", "2a", 0, 0.5841, 0.4512]], "relaxed_in": "r²SCAN", "starting_structure": "a guess, made by putting other elements into another crystal's structure, and relaxing or resizing it with learned potentials"}, "ground_state": {"method": "r²SCAN", "program": "dft", "energy_above_hull_meV_per_atom": 0, "magnetic_order": "antiferromagnetic"}, "notes_on_the_results": {"notes": ["In the calculated order, spins are opposed in all of the Mn–Mn pairs at 3.44 Å and in half at 3.84 Å. The real crystal's pattern can be another.", "It isn't an altermagnet, since a translation takes one spin's atoms to the other's, which makes the two spins' bands the same at every k-point. Of the orders that were searched, the best altermagnet lies 37 meV per Mn higher. That compares the best order of each sort on the structure and k-points of the search's rougher runs, and so leaves out what each gains by relaxing.", "The remaining notes are on the crystal's structure and ground state.", "Without a U, the gap in r²SCAN of a compound with moments on an open d shell can be several times too narrow."]}}